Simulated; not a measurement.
{"material": "I4/mcm SrS₂(112) on P6₃/mmc LaSeF(10-12)", "family": "junctions of semiconductors and insulators", "design": {"substrate": "LaSeF", "film": "SrS2", "fit": 1}, "method": "One abrupt interface between two stoichiometric slabs in vacuum, at 0 K, with the film strained to the substrate. Indices are on the axes of each space group's standard setting. Each crystal was relaxed beforehand in r²SCAN+rVV10 in VASP. The learned potential PET-MAD ranked its faces and endings, and with D3 chose the arrangement, and but for magnetic metals and some other magnets set the film's thinning and inner displacements and each slab's far face, which DFT holds as they are. r²SCAN+rVV10 in our DFT code (PAW, 480 eV, dipole correction) relaxed up to 6 Å on each side of the interface, and the same atoms of each slab alone, for up to three pairs of endings. The values are those of the pair with the highest work of separation less the cost of its two cuts, which is the potential's less what the bare slabs gain in DFT. Band edges are those of the unstrained bulk crystals in HSE06, plus any spin–orbit shift from r²SCAN in VASP, lined up by the atoms' potentials in each slab's middle, and followed to the interface along any field there.", "check_against_measurements": {"summary": "The valence offsets were compared with published measurements on 103 pairs, whatever face was measured, and the conduction offsets on 40, many of them derived from measured gaps. They were 0.91 and 0.93 eV off (root mean square). Half of the valence offsets were within 0.38 eV, but 19 missed by over 1 eV, and the worst by 3.9 eV. Sorted afterwards, those with a face that is said to be made neutral by a partly filled plane, or with a warning of a field, did no better than predicting no change, and those with a gap of over 6 eV were about 1.2 eV off. The work and the dipole are unchecked. About a fifth of the library was added after this comparison: most of its magnets, ordered alloys and semimetals, every crystal of over 24 atoms, and those with Pr, Nd or a noble gas.", "properties": {"valence offset": {"bar": "missed, with a mean error in a change of 0.92 eV, against a bar of 0.35 and 1.76 for predicting no change", "least_change_taken_as_resolved": "0.95 eV"}, "conduction offset": {"bar": "missed, with a mean error in a change of 0.70 eV, against a bar of 0.35 and 1.42 for predicting no change", "least_change_taken_as_resolved": "0.95 eV"}}}, "known_limit": "Our DFT code often warns that a k-mesh, which is shifted off Γ, lacks the crystal's symmetry. For 107 bulk crystals with that warning, the HSE06 gaps were within 0.1 eV of VASP's. Its effect on the slabs is untested.", "warnings": ["Nothing tests how far the two crystals would react in time, or whether this interface could be grown. Other faces, endings or oxygen contents can give very different values."], "substrate": {"formula": "LaSeF", "space_group": "P6_3/mmc", "lattice_lengths_A": [4.205, 4.205, 8.193], "face": "(10-12)", "cells_in_the_ending": 1, "outer_planes_before_relaxing": "LaF, Se₂ at 0.5 Å, LaF at 0.9 Å, LaF at 2.7 Å", "on_the_relaxed_bare_face": "each element's outermost atom lies at a depth of 0.0 Å for F, 0.5 Å for Se and 0.5 Å for La", "hse06_gap_eV": 2.45, "r2scan_rvv10_gap_without_spin_orbit_coupling_eV": 2.08, "spin_orbit_coupling_included": true, "bare_ionisation_energy_eV": 5.15, "bare_electron_affinity_eV": 2.71}, "film": {"formula": "SrS2", "space_group": "I4/mcm", "lattice_lengths_A": [6.103, 6.103, 7.635], "face": "(112)", "cells_in_the_ending": 1, "outer_planes_before_relaxing": "S, Sr₂S₂ at 0.7 Å, S at 1.4 Å, S at 2.9 Å", "on_the_relaxed_bare_face": "each element's outermost atom lies at a depth of 0.0 Å for S and 1.0 Å for Sr", "note": "The lattice lengths are the unstrained crystal's, and the bare levels the strained film's.", "hse06_gap_eV": 2.38, "r2scan_rvv10_gap_without_spin_orbit_coupling_eV": 1.68, "spin_orbit_coupling_included": true, "bare_ionisation_energy_eV": 4.36, "bare_electron_affinity_eV": 1.98}, "fit": "2 cells of SrS₂(112) on 2 of LaSeF(10-12), with [1-10] along [1-210], in 92.2 Å² and 168 atoms; the film is strained by −2.5% and −4.9% in the plane and +2.9% along its normal", "values": {"valence_offset_eV": 1.33, "conduction_offset_eV": 1.25, "work_of_separation_J_per_m2": 1.24, "shortest_distance_across_A": 2.68, "interface_dipole_eV": 0.53, "alignment": "staggered (type II), with the lower conduction edge in LaSeF and the higher valence edge in SrS₂"}, "standard_errors": {}, "definitions": {"valence_offset_eV": "The film's valence edge less the substrate's.", "conduction_offset_eV": "The film's conduction edge less the substrate's.", "work_of_separation_J_per_m2": "The energy to part the interface into two relaxed slabs, with the film still strained.", "shortest_distance_across_A": "The shortest distance between an atom of the substrate and one of the film.", "interface_dipole_eV": "How far joining raises the film's levels against the substrate's, from where a common vacuum level puts them."}, "search": ["the learned potential PET-MAD, with D3's dispersion, relaxed 32 placings, and has a work of separation of 1.26 J/m² for this one", "LaSeF ends, before relaxing and in one cell of its face, in LaF, Se₂ at 0.5 Å, LaF at 0.9 Å, LaF at 2.7 Å", "SrS₂ ends, before relaxing and in one cell of its face, in S, Sr₂S₂ at 0.7 Å, S at 1.4 Å, S at 2.9 Å"], "other_endings": [], "bonding": "shortest distance across 2.68 Å (Sr–F, the film's atom first); contacts within 1.17 times their covalent radii and 0.7 Å of both atoms' shortest: Sr–F 2.2 per nm² at 2.68–2.72 Å, S–La 5.4 per nm² at 2.77–3.11 Å, Sr–Se 6.5 per nm² at 3.09–3.28 Å", "structure": {"cell_A": [[8.411, 0.0, 0.0], [0.0, 10.963, 0.0], [0.0, 0.0, 51.84]], "symbols": "La F Se Se La F La F Se Se La F La F Se Se La F La F Se Se La F La F Se Se La F La F Se Se La F La F Se Se La F La F Se Se La F La F Se Se La F La F Se Se La F La F Se Se La F La F Se Se La F La F Se Se La F La F Se Se La F S Sr Sr S S S S Sr Sr S S S S Sr Sr S S S S Sr Sr S S S S Sr Sr S S S S Sr Sr S S S S Sr Sr S S S S Sr Sr S S S S Sr Sr S S S S Sr Sr S S S S Sr Sr S S S S Sr Sr S S S S Sr Sr S S S S Sr Sr S S S", "substrate_atoms": 84, "positions_from_the_learned_potential_A": [[4.21, 4.22, 7.21], [2.11, 10.0, 6.7], [4.2, 7.38, 7.39], [2.1, 2.07, 7.17], [0.0, 10.4, 7.65], [2.1, 5.15, 7.63], [2.1, 6.84, 9.48], [4.21, 1.19, 9.46], [2.1, 9.87, 10.0], [4.2, 4.35, 10.06], [2.11, 1.96, 10.43], [0.0, 7.52, 10.53], [4.21, 9.1, 12.28], [2.1, 3.62, 12.28], [4.21, 1.28, 12.74], [2.1, 6.76, 12.74], [0.0, 4.43, 13.19], [2.1, 9.91, 13.19], [2.1, 0.56, 15.01], [4.21, 6.04, 15.01], [2.1, 3.7, 15.46], [4.21, 9.18, 15.46], [2.1, 6.85, 15.91], [0.0, 1.37, 15.91], [4.21, 2.98, 17.73], [2.1, 8.46, 17.73], [4.21, 6.12, 18.18], [2.1, 0.64, 18.18], [0.0, 9.27, 18.64], [2.1, 3.79, 18.64], [2.09, 5.44, 20.45], [4.2, 10.88, 20.42], [2.09, 8.52, 20.9], [4.19, 3.04, 20.84], [2.1, 0.66, 21.37], [0.01, 6.23, 21.45], [4.24, 7.94, 23.21], [2.11, 2.3, 23.22], [8.38, 0.04, 23.62], [2.07, 5.43, 23.7], [8.4, 3.14, 23.9], [2.15, 8.73, 24.04], [0.0, 4.22, 7.21], [6.31, 10.0, 6.7], [8.41, 7.38, 7.39], [6.31, 2.07, 7.17], [4.21, 10.4, 7.65], [6.31, 5.15, 7.63], [6.31, 6.84, 9.48], [0.0, 1.19, 9.46], [6.31, 9.87, 10.0], [8.41, 4.35, 10.06], [6.31, 1.96, 10.43], [4.21, 7.52, 10.53], [8.41, 9.1, 12.28], [6.31, 3.62, 12.28], [8.41, 1.28, 12.74], [6.31, 6.76, 12.74], [4.21, 4.43, 13.19], [6.31, 9.91, 13.19], [6.31, 0.56, 15.01], [8.41, 6.04, 15.01], [6.31, 3.7, 15.46], [8.41, 9.18, 15.46], [6.31, 6.85, 15.91], [4.21, 1.37, 15.91], [8.41, 2.98, 17.73], [6.31, 8.46, 17.73], [8.41, 6.12, 18.18], [6.31, 0.64, 18.18], [4.21, 9.27, 18.64], [6.31, 3.79, 18.64], [6.33, 5.45, 20.45], [0.0, 10.87, 20.45], [6.33, 8.53, 20.9], [8.41, 3.06, 20.86], [6.3, 0.66, 21.36], [4.21, 6.17, 21.44], [0.03, 7.9, 23.36], [6.29, 2.32, 23.19], [4.21, 0.02, 23.53], [6.36, 5.45, 23.71], [4.2, 3.25, 23.8], [6.31, 8.67, 24.11], [4.05, 5.48, 45.14], [6.09, 1.88, 44.15], [2.01, 1.88, 44.15], [7.21, 4.64, 44.24], [0.9, 4.64, 44.24], [4.05, 4.07, 43.57], [8.26, 2.33, 42.04], [1.93, 4.36, 41.31], [6.18, 4.37, 41.31], [3.01, 1.63, 41.3], [5.1, 1.64, 41.3], [8.26, 6.34, 40.53], [4.05, 4.76, 39.11], [6.15, 1.29, 38.37], [1.96, 1.27, 38.36], [7.21, 4.04, 38.36], [0.9, 4.01, 38.37], [4.06, 3.28, 37.63], [8.26, 1.69, 36.16], [1.94, 3.69, 35.43], [6.17, 3.68, 35.42], [3.01, 6.44, 35.42], [5.1, 6.41, 35.42], [8.26, 5.69, 34.68], [4.05, 4.1, 33.22], [6.15, 6.1, 32.48], [1.96, 6.09, 32.48], [7.21, 3.37, 32.48], [0.9, 3.34, 32.48], [4.06, 2.61, 31.74], [8.28, 6.49, 30.29], [1.97, 2.98, 29.58], [6.18, 2.98, 29.57], [3.01, 5.78, 29.6], [5.11, 5.78, 29.6], [8.27, 4.97, 28.85], [4.1, 3.43, 27.38], [6.17, 5.47, 26.78], [1.96, 5.41, 26.8], [7.27, 2.6, 26.53], [0.96, 2.56, 26.56], [4.1, 1.76, 26.12], [4.05, 10.96, 45.14], [6.09, 7.36, 44.15], [2.01, 7.36, 44.15], [7.21, 10.12, 44.24], [0.9, 10.12, 44.24], [4.05, 9.55, 43.57], [8.26, 7.81, 42.04], [1.93, 9.84, 41.31], [6.18, 9.85, 41.31], [3.01, 7.11, 41.3], [5.1, 7.12, 41.3], [8.26, 0.86, 40.53], [4.05, 10.25, 39.11], [6.15, 6.77, 38.37], [1.96, 6.75, 38.36], [7.21, 9.52, 38.36], [0.9, 9.49, 38.37], [4.06, 8.76, 37.63], [8.26, 7.17, 36.16], [1.94, 9.17, 35.43], [6.17, 9.16, 35.42], [3.01, 0.96, 35.42], [5.1, 0.93, 35.42], [8.26, 0.2, 34.68], [4.05, 9.58, 33.22], [6.15, 0.62, 32.48], [1.96, 0.6, 32.48], [7.21, 8.85, 32.48], [0.9, 8.82, 32.48], [4.06, 8.09, 31.74], [8.29, 0.98, 30.19], [1.93, 8.56, 29.47], [6.17, 8.6, 29.62], [3.01, 0.29, 29.55], [5.09, 0.31, 29.54], [8.24, 10.51, 28.63], [4.09, 8.95, 27.33], [6.25, 10.66, 25.98], [2.02, 10.62, 25.95], [7.14, 8.1, 26.94], [0.74, 7.96, 26.42], [3.99, 7.28, 26.05]], "relaxed_positions_A": [[4.21, 4.22, 7.21], [2.11, 10.0, 6.7], [4.2, 7.38, 7.39], [2.1, 2.07, 7.17], [0.0, 10.4, 7.65], [2.1, 5.15, 7.63], [2.1, 6.84, 9.48], [4.21, 1.19, 9.46], [2.1, 9.87, 10.0], [4.2, 4.35, 10.06], [2.11, 1.96, 10.43], [0.0, 7.52, 10.53], [4.21, 9.1, 12.28], [2.1, 3.62, 12.28], [4.21, 1.28, 12.74], [2.1, 6.76, 12.74], [0.0, 4.43, 13.19], [2.1, 9.91, 13.19], [2.1, 0.56, 15.01], [4.21, 6.04, 15.01], [2.1, 3.7, 15.46], [4.21, 9.18, 15.46], [2.1, 6.85, 15.91], [0.0, 1.37, 15.91], [4.21, 2.98, 17.73], [2.1, 8.46, 17.73], [4.21, 6.12, 18.18], [2.1, 0.64, 18.18], [0.0, 9.27, 18.64], [2.1, 3.79, 18.64], [2.1, 5.44, 20.45], [4.2, 10.87, 20.43], [2.1, 8.52, 20.9], [4.2, 3.05, 20.84], [2.1, 0.67, 21.37], [0.01, 6.21, 21.44], [4.24, 7.91, 23.23], [2.11, 2.3, 23.22], [8.38, 0.05, 23.62], [2.09, 5.43, 23.69], [8.4, 3.14, 23.88], [2.16, 8.71, 24.05], [0.0, 4.22, 7.21], [6.31, 10.0, 6.7], [8.41, 7.38, 7.39], [6.31, 2.07, 7.17], [4.21, 10.4, 7.65], [6.31, 5.15, 7.63], [6.31, 6.84, 9.48], [0.0, 1.19, 9.46], [6.31, 9.87, 10.0], [8.41, 4.35, 10.06], [6.31, 1.96, 10.43], [4.21, 7.52, 10.53], [8.41, 9.1, 12.28], [6.31, 3.62, 12.28], [8.41, 1.28, 12.74], [6.31, 6.76, 12.74], [4.21, 4.43, 13.19], [6.31, 9.91, 13.19], [6.31, 0.56, 15.01], [8.41, 6.04, 15.01], [6.31, 3.7, 15.46], [8.41, 9.18, 15.46], [6.31, 6.85, 15.91], [4.21, 1.37, 15.91], [8.41, 2.98, 17.73], [6.31, 8.46, 17.73], [8.41, 6.12, 18.18], [6.31, 0.64, 18.18], [4.21, 9.27, 18.64], [6.31, 3.79, 18.64], [6.33, 5.44, 20.45], [0.0, 10.87, 20.45], [6.33, 8.53, 20.91], [8.41, 3.05, 20.86], [6.3, 0.68, 21.36], [4.22, 6.18, 21.44], [0.04, 7.92, 23.3], [6.29, 2.32, 23.2], [4.21, 0.01, 23.55], [6.36, 5.45, 23.71], [4.2, 3.22, 23.82], [6.33, 8.65, 24.14], [4.05, 5.48, 45.17], [6.08, 1.88, 44.18], [2.01, 1.88, 44.18], [7.2, 4.64, 44.27], [0.89, 4.64, 44.27], [4.04, 4.08, 43.6], [8.25, 2.33, 42.07], [1.92, 4.37, 41.34], [6.17, 4.37, 41.34], [3.0, 1.64, 41.32], [5.09, 1.65, 41.33], [8.25, 6.35, 40.56], [4.04, 4.77, 39.13], [6.14, 1.29, 38.4], [1.95, 1.28, 38.39], [7.21, 4.04, 38.39], [0.89, 4.01, 38.4], [4.05, 3.28, 37.65], [8.25, 1.69, 36.19], [1.94, 3.7, 35.45], [6.16, 3.68, 35.45], [3.0, 6.45, 35.45], [5.09, 6.42, 35.45], [8.26, 5.69, 34.71], [4.04, 4.1, 33.25], [6.14, 6.11, 32.51], [1.95, 6.09, 32.5], [7.21, 3.37, 32.51], [0.89, 3.35, 32.51], [4.05, 2.62, 31.77], [8.27, 6.49, 30.32], [1.97, 2.97, 29.6], [6.18, 2.98, 29.6], [3.01, 5.78, 29.62], [5.1, 5.78, 29.62], [8.26, 4.97, 28.87], [4.1, 3.43, 27.39], [6.18, 5.49, 26.79], [1.95, 5.41, 26.82], [7.27, 2.61, 26.54], [0.97, 2.55, 26.56], [4.11, 1.74, 26.16], [4.05, 10.96, 45.17], [6.08, 7.37, 44.18], [2.01, 7.36, 44.18], [7.2, 10.12, 44.27], [0.89, 10.12, 44.27], [4.04, 9.56, 43.6], [8.25, 7.81, 42.07], [1.92, 9.85, 41.34], [6.17, 9.86, 41.34], [3.0, 7.12, 41.32], [5.09, 7.13, 41.33], [8.25, 0.87, 40.56], [4.04, 10.25, 39.13], [6.14, 6.77, 38.4], [1.95, 6.76, 38.39], [7.21, 9.52, 38.39], [0.89, 9.49, 38.4], [4.05, 8.77, 37.65], [8.25, 7.18, 36.19], [1.94, 9.18, 35.45], [6.16, 9.17, 35.45], [3.0, 0.97, 35.45], [5.09, 0.94, 35.45], [8.26, 0.21, 34.71], [4.04, 9.58, 33.25], [6.14, 0.62, 32.51], [1.95, 0.61, 32.5], [7.21, 8.86, 32.51], [0.89, 8.83, 32.51], [4.05, 8.1, 31.77], [8.29, 0.98, 30.21], [1.91, 8.57, 29.5], [6.16, 8.61, 29.66], [3.0, 0.29, 29.6], [5.09, 0.31, 29.58], [8.21, 10.51, 28.65], [4.08, 8.95, 27.36], [6.26, 10.66, 25.98], [2.01, 10.6, 25.95], [7.12, 8.12, 27.01], [0.66, 7.93, 26.34], [3.98, 7.28, 26.1]], "largest_force_eV_per_A": 0.061}, "run_times": ["structure search with the learned potential PET-MAD and D3 (168 atoms): 217 s on 16 vCPUs (AMD EPYC).", "r²SCAN+rVV10 potentials and edges of a bulk crystal in our DFT code, 2 runs (6 atoms): 5 to 6 s each on 16 vCPUs (AMD EPYC).", "HSE06 band edges of a bulk crystal in our DFT code, 2 runs (6 atoms): 10 s each on 16 vCPUs (AMD EPYC).", "r²SCAN+rVV10 relaxation of a slab in our DFT code, 3 runs (84 to 168 atoms): 60 to 393 s each on 16 vCPUs (AMD EPYC, Intel Xeon).", "r²SCAN+rVV10 single point of a slab in our DFT code, 3 runs (84 to 168 atoms): 75 to 324 s each on 16 vCPUs (Intel Xeon)."]}